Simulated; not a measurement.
{"material": "Cmce Bi₂TeO₆(010) on P2/c Lu₂WO₆(100)", "family": "junctions of semiconductors and insulators", "design": {"substrate": "Lu2WO6", "film": "Bi2TeO6", "fit": 1}, "method": "One abrupt interface between two stoichiometric slabs in vacuum, at 0 K, with the film strained to the substrate. Indices are on the axes of each space group's standard setting. Each crystal was relaxed beforehand in r²SCAN+rVV10 in VASP. The learned potential PET-MAD ranked its faces and endings, and with D3 chose the arrangement, and but for magnetic metals and some other magnets set the film's thinning and inner displacements and each slab's far face, which DFT holds as they are. r²SCAN+rVV10 in our DFT code (PAW, 480 eV, dipole correction) relaxed up to 6 Å on each side of the interface, and the same atoms of each slab alone, for up to three pairs of endings. The values are those of the pair with the highest work of separation less the cost of its two cuts, which is the potential's less what the bare slabs gain in DFT. Band edges are those of the unstrained bulk crystals in HSE06, plus any spin–orbit shift from r²SCAN in VASP, lined up by the atoms' potentials in each slab's middle, and followed to the interface along any field there.", "check_against_measurements": {"summary": "The valence offsets were compared with published measurements on 103 pairs, whatever face was measured, and the conduction offsets on 40, many of them derived from measured gaps. They were 0.91 and 0.93 eV off (root mean square). Half of the valence offsets were within 0.38 eV, but 19 missed by over 1 eV, and the worst by 3.9 eV. Sorted afterwards, those with a face that is said to be made neutral by a partly filled plane, or with a warning of a field, did no better than predicting no change, and those with a gap of over 6 eV were about 1.2 eV off. The work and the dipole are unchecked. About a fifth of the library was added after this comparison: most of its magnets, ordered alloys and semimetals, every crystal of over 24 atoms, and those with Pr, Nd or a noble gas.", "properties": {"valence offset": {"bar": "missed, with a mean error in a change of 0.92 eV, against a bar of 0.35 and 1.76 for predicting no change", "least_change_taken_as_resolved": "0.95 eV"}, "conduction offset": {"bar": "missed, with a mean error in a change of 0.70 eV, against a bar of 0.35 and 1.42 for predicting no change", "least_change_taken_as_resolved": "0.95 eV"}}}, "known_limit": "Where our DFT code holds a lanthanide's 4f shell in the core, it uses pslibrary's PAW files with an added f projector. That projector was set by agreement with VASP, so a repeat in VASP isn't wholly independent. Our DFT code often warns that a k-mesh, which is shifted off Γ, lacks the crystal's symmetry. For 107 bulk crystals with that warning, the HSE06 gaps were within 0.1 eV of VASP's. Its effect on the slabs is untested.", "warnings": ["The 4f electrons of Lu are held in the core, as for a trivalent atom, by pslibrary's PAW files with an added f projector that was set by agreement with VASP.", "Only those faces of Lu₂WO₆ that have small cells were tried, so it may have one of lower energy.", "Nothing tests how far the two crystals would react in time, or whether this interface could be grown. Other faces, endings or oxygen contents can give very different values."], "caution": "Some of these results are doubtful; see the notes after them.", "substrate": {"formula": "Lu2WO6", "space_group": "P2/c", "lattice_lengths_A": [7.454, 5.209, 11.105], "face": "(100)", "cells_in_the_ending": 1, "outer_planes_before_relaxing": "LuO₂, O₂ at 1.1 Å, W₂O₂ at 1.7 Å, Lu₂O₂ at 2.2 Å (the cut goes through a plane of Lu₂O₄, and leaves it partly filled, with LuO₂)", "on_the_relaxed_bare_face": "each element's outermost atom lies at a depth of 0.0 Å for O, 1.0 Å for Lu and 1.6 Å for W", "hse06_gap_eV": 4.74, "r2scan_rvv10_gap_without_spin_orbit_coupling_eV": 3.73, "spin_orbit_coupling_included": true, "bare_ionisation_energy_eV": 8.37, "bare_electron_affinity_eV": 3.62}, "film": {"formula": "Bi2TeO6", "space_group": "Cmce", "lattice_lengths_A": [5.362, 16.491, 5.373], "face": "(010)", "cells_in_the_ending": 1, "outer_planes_before_relaxing": "O₂, Bi₂ at 1.3 Å, O₂ at 2.3 Å (the cut goes through a plane of O₄, and leaves it partly filled, with O₂)", "on_the_relaxed_bare_face": "each element's outermost atom lies at a depth of 0.0 Å for O, 1.0 Å for Bi and 4.1 Å for Te", "note": "The lattice lengths are the unstrained crystal's, and the bare levels the strained film's.", "hse06_gap_eV": 2.97, "r2scan_rvv10_gap_without_spin_orbit_coupling_eV": 2.15, "spin_orbit_coupling_included": true, "bare_ionisation_energy_eV": 8.02, "bare_electron_affinity_eV": 5.05}, "fit": "2 cells of Bi₂TeO₆(010) on 1 of Lu₂WO₆(100), with [100] along [010], in 57.8 Å² and 216 atoms; the film is strained by +3.3% and −2.9% in the plane and +0.2% along its normal", "values": {"valence_offset_eV": 1.2, "conduction_offset_eV": -0.58, "work_of_separation_J_per_m2": 1.57, "shortest_distance_across_A": 2.1, "interface_dipole_eV": 0.85, "alignment": "straddling (type I), with the lower conduction edge in Bi₂TeO₆ and the higher valence edge in Bi₂TeO₆"}, "standard_errors": {}, "definitions": {"valence_offset_eV": "The film's valence edge less the substrate's.", "conduction_offset_eV": "The film's conduction edge less the substrate's.", "work_of_separation_J_per_m2": "The energy to part the interface into two relaxed slabs, with the film still strained.", "shortest_distance_across_A": "The shortest distance between an atom of the substrate and one of the film.", "interface_dipole_eV": "How far joining raises the film's levels against the substrate's, from where a common vacuum level puts them."}, "search": ["the learned potential PET-MAD, with D3's dispersion, relaxed 32 placings of 2 pairs of endings, and has a work of separation of 1.54 J/m² for this one", "Lu₂WO₆ ends, before relaxing and in one cell of its face, in LuO₂, O₂ at 1.1 Å, W₂O₂ at 1.7 Å, Lu₂O₂ at 2.2 Å (the cut goes through a plane of Lu₂O₄, and leaves it partly filled, with LuO₂)", "Bi₂TeO₆ ends, before relaxing and in one cell of its face, in O₂, Bi₂ at 1.3 Å, O₂ at 2.3 Å (the cut goes through a plane of O₄, and leaves it partly filled, with O₂)"], "other_endings": ["in the same DFT with Lu₂WO₆ ending in another arrangement of the same planes, which ranks 0.18 J/m² behind: valence offset +0.91 eV, conduction offset −0.87 eV, dipole +1.32 eV and work of separation 1.47 J/m², with a bare ionisation energy of 7.60 eV for Lu₂WO₆ and O–Lu nearest across (its joined cell's furthest atom, of O, moved 2.81 Å; less sure, for a rearranged joined cell, a rearranged bare slab and the start of a reaction or of mixing)"], "bonding": "shortest distance across 2.10 Å (O–Lu, the film's atom first); contacts within 1.17 times their covalent radii and 0.7 Å of both atoms' shortest: O–Lu 5.2 per nm² at 2.10–2.47 Å, Bi–O 5.2 per nm² at 2.27–2.42 Å", "structure": {"cell_A": [[5.209, 0.0, 0.0], [0.0, 11.105, 0.0], [0.0, 0.0, 61.44]], "symbols": "O O Lu O O O O W W O O Lu Lu O O O O Lu Lu O O O O Lu Lu O O W W O O O O O O Lu Lu O O O O O O W W O O Lu Lu O O O O Lu Lu O O O O Lu Lu O O W W O O O O O O Lu Lu O O O O O O W W O O Lu Lu O O O O Lu Lu O O O O Lu Lu O O W W O O O O Lu O O O O Bi Bi O O O O Te Te O O O O Bi Bi O O O O Bi Bi O O O O Te Te O O O O Bi Bi O O O O Bi Bi O O O O Te Te O O O O Bi Bi O O O O Bi Bi O O O O Te Te O O O O Bi Bi O O O O Bi Bi O O O O Te Te O O O O Bi Bi O O O O Bi Bi O O O O Te Te O O O O Bi Bi O O", "substrate_atoms": 108, "positions_from_the_learned_potential_A": [[4.83, 1.66, 6.95], [0.63, 6.9, 6.92], [1.06, 3.22, 7.53], [2.07, 5.02, 7.97], [3.1, 10.81, 7.74], [2.67, 2.42, 8.51], [2.71, 7.95, 8.6], [1.25, 6.79, 8.51], [4.01, 1.03, 8.45], [0.29, 8.32, 9.25], [5.17, 2.93, 9.22], [1.79, 9.83, 9.27], [3.55, 4.45, 9.46], [0.23, 0.31, 9.35], [5.1, 5.86, 9.49], [2.46, 6.07, 10.37], [2.91, 0.55, 10.23], [1.27, 1.98, 10.78], [4.01, 7.58, 10.65], [2.77, 3.5, 11.19], [2.45, 9.11, 11.17], [5.09, 9.33, 11.8], [0.14, 3.74, 11.83], [3.57, 10.83, 12.19], [1.64, 5.33, 12.19], [5.04, 1.34, 12.25], [0.17, 6.93, 12.26], [3.93, 3.01, 12.77], [1.28, 8.57, 12.77], [2.7, 7.25, 12.84], [2.5, 1.69, 12.84], [3.39, 4.67, 13.42], [1.82, 10.22, 13.42], [4.48, 10.68, 14.26], [0.73, 5.12, 14.26], [0.96, 1.07, 14.36], [4.25, 6.62, 14.36], [0.73, 8.11, 14.47], [4.48, 2.56, 14.47], [1.82, 3.02, 15.31], [3.39, 8.57, 15.31], [2.5, 0.44, 15.88], [2.7, 5.99, 15.88], [1.28, 4.67, 15.95], [3.93, 10.22, 15.95], [0.19, 6.33, 16.45], [5.02, 0.78, 16.45], [1.64, 7.95, 16.51], [3.57, 2.4, 16.51], [0.17, 9.49, 16.89], [5.04, 3.93, 16.89], [2.41, 4.15, 17.53], [2.8, 9.7, 17.53], [1.24, 0.11, 17.96], [3.97, 5.66, 17.96], [2.8, 1.61, 18.39], [2.41, 7.17, 18.39], [5.04, 7.38, 19.03], [0.17, 1.83, 19.03], [3.57, 8.92, 19.42], [1.64, 3.37, 19.42], [5.02, 10.54, 19.48], [0.19, 4.98, 19.48], [3.93, 1.09, 19.97], [1.28, 6.64, 19.97], [2.7, 5.32, 20.05], [2.5, 10.88, 20.05], [3.39, 2.75, 20.62], [1.82, 8.3, 20.62], [4.48, 8.76, 21.46], [0.73, 3.2, 21.46], [0.96, 10.25, 21.56], [4.25, 4.7, 21.56], [0.73, 6.19, 21.67], [4.48, 0.64, 21.67], [1.82, 1.09, 22.51], [3.39, 6.65, 22.51], [2.51, 9.57, 23.1], [2.68, 4.1, 23.08], [1.27, 2.74, 23.14], [3.94, 8.28, 23.17], [0.16, 4.41, 23.65], [5.04, 9.96, 23.72], [1.65, 6.02, 23.76], [3.56, 0.44, 23.74], [0.18, 7.55, 24.08], [5.11, 1.97, 24.12], [2.48, 2.25, 24.65], [2.87, 7.75, 24.8], [1.27, 9.16, 25.21], [3.87, 3.87, 25.12], [2.62, 10.81, 25.59], [2.35, 5.32, 25.69], [5.06, 5.59, 26.41], [4.89, 0.41, 26.84], [3.51, 7.01, 26.98], [1.52, 1.39, 26.37], [4.81, 8.87, 26.66], [0.11, 3.05, 26.49], [3.68, 10.14, 27.44], [1.14, 4.57, 27.3], [2.55, 3.23, 27.16], [2.33, 8.9, 27.25], [2.59, 0.61, 28.11], [2.16, 5.79, 28.2], [4.22, 2.2, 28.2], [0.2, 4.19, 28.79], [4.2, 10.01, 29.13], [0.86, 9.68, 54.52], [3.46, 10.51, 54.52], [1.83, 0.05, 53.47], [4.43, 9.04, 53.47], [2.14, 9.31, 52.19], [4.75, 10.89, 52.19], [0.5, 7.58, 50.91], [3.1, 7.07, 50.91], [2.04, 8.71, 50.39], [4.64, 0.38, 50.39], [3.56, 9.88, 49.89], [0.96, 10.32, 49.89], [2.0, 8.22, 48.58], [4.61, 6.42, 48.58], [2.01, 6.03, 47.53], [4.62, 8.63, 47.53], [3.32, 7.33, 46.25], [0.7, 7.32, 46.25], [3.31, 10.1, 46.24], [0.71, 10.1, 46.24], [4.61, 0.29, 44.96], [2.01, 8.8, 44.96], [4.62, 9.19, 43.92], [2.01, 11.0, 43.91], [3.28, 7.36, 42.6], [0.66, 7.29, 42.6], [4.61, 8.72, 42.12], [2.01, 0.38, 42.11], [0.74, 10.07, 41.63], [3.35, 10.14, 41.62], [4.61, 8.22, 40.32], [2.0, 6.42, 40.32], [4.61, 6.03, 39.27], [2.01, 8.63, 39.27], [0.71, 7.33, 37.99], [3.3, 7.32, 37.99], [0.7, 10.1, 37.98], [3.31, 10.1, 37.98], [2.0, 0.29, 36.7], [4.61, 8.8, 36.7], [2.01, 9.19, 35.66], [4.61, 11.0, 35.65], [0.45, 7.55, 34.28], [3.06, 7.08, 34.3], [1.99, 8.72, 33.82], [4.57, 0.37, 33.84], [3.53, 9.88, 33.34], [0.92, 10.39, 33.32], [1.92, 8.22, 32.02], [4.49, 6.36, 31.97], [2.22, 6.37, 30.4], [4.82, 8.5, 30.8], [3.86, 7.19, 29.4], [1.19, 7.97, 29.61], [0.86, 4.13, 54.52], [3.46, 4.96, 54.52], [1.83, 5.6, 53.47], [4.43, 3.49, 53.47], [2.14, 3.76, 52.19], [4.75, 5.33, 52.19], [0.5, 2.02, 50.91], [3.1, 1.51, 50.91], [2.04, 3.16, 50.39], [4.64, 5.93, 50.39], [3.56, 4.32, 49.89], [0.96, 4.77, 49.89], [2.0, 2.67, 48.58], [4.61, 0.87, 48.58], [2.01, 0.47, 47.53], [4.62, 3.07, 47.53], [3.32, 1.77, 46.25], [0.7, 1.77, 46.25], [3.31, 4.55, 46.24], [0.71, 4.55, 46.24], [4.61, 5.84, 44.96], [2.01, 3.25, 44.96], [4.62, 3.64, 43.92], [2.01, 5.45, 43.91], [3.28, 1.81, 42.6], [0.66, 1.73, 42.6], [4.61, 3.17, 42.12], [2.01, 5.94, 42.11], [0.74, 4.51, 41.63], [3.35, 4.59, 41.62], [4.61, 2.67, 40.32], [2.0, 0.87, 40.32], [4.61, 0.47, 39.27], [2.01, 3.07, 39.27], [0.71, 1.77, 37.99], [3.3, 1.77, 37.99], [0.7, 4.55, 37.98], [3.31, 4.55, 37.98], [2.0, 5.84, 36.7], [4.61, 3.25, 36.7], [2.01, 3.64, 35.66], [4.61, 5.45, 35.65], [0.41, 2.01, 34.36], [3.03, 1.52, 34.36], [1.97, 3.11, 33.88], [4.59, 5.94, 33.82], [3.52, 4.2, 33.34], [0.89, 4.72, 33.33], [1.77, 2.5, 32.1], [4.41, 1.02, 32.05], [2.16, 0.8, 30.5], [4.84, 3.08, 31.28], [3.15, 2.57, 29.97], [0.45, 1.71, 29.74]], "relaxed_positions_A": [[4.83, 1.66, 6.95], [0.63, 6.9, 6.92], [1.06, 3.22, 7.53], [2.07, 5.02, 7.97], [3.1, 10.81, 7.74], [2.67, 2.42, 8.51], [2.71, 7.95, 8.6], [1.25, 6.79, 8.51], [4.01, 1.03, 8.45], [0.29, 8.32, 9.25], [5.17, 2.93, 9.22], [1.79, 9.83, 9.27], [3.55, 4.45, 9.46], [0.23, 0.31, 9.35], [5.1, 5.86, 9.49], [2.46, 6.07, 10.37], [2.91, 0.55, 10.23], [1.27, 1.98, 10.78], [4.01, 7.58, 10.65], [2.77, 3.5, 11.19], [2.45, 9.11, 11.17], [5.09, 9.33, 11.8], [0.14, 3.74, 11.83], [3.57, 10.83, 12.19], [1.64, 5.33, 12.19], [5.04, 1.34, 12.25], [0.17, 6.93, 12.26], [3.93, 3.01, 12.77], [1.28, 8.57, 12.77], [2.7, 7.25, 12.84], [2.5, 1.69, 12.84], [3.39, 4.67, 13.42], [1.82, 10.22, 13.42], [4.48, 10.68, 14.26], [0.73, 5.12, 14.26], [0.96, 1.07, 14.36], [4.25, 6.62, 14.36], [0.73, 8.11, 14.47], [4.48, 2.56, 14.47], [1.82, 3.02, 15.31], [3.39, 8.57, 15.31], [2.5, 0.44, 15.88], [2.7, 5.99, 15.88], [1.28, 4.67, 15.95], [3.93, 10.22, 15.95], [0.19, 6.33, 16.45], [5.02, 0.78, 16.45], [1.64, 7.95, 16.51], [3.57, 2.4, 16.51], [0.17, 9.49, 16.89], [5.04, 3.93, 16.89], [2.41, 4.15, 17.53], [2.8, 9.7, 17.53], [1.24, 0.11, 17.96], [3.97, 5.66, 17.96], [2.8, 1.61, 18.39], [2.41, 7.17, 18.39], [5.04, 7.38, 19.03], [0.17, 1.83, 19.03], [3.57, 8.92, 19.42], [1.64, 3.37, 19.42], [5.02, 10.54, 19.48], [0.19, 4.98, 19.48], [3.93, 1.09, 19.97], [1.28, 6.64, 19.97], [2.7, 5.32, 20.05], [2.5, 10.88, 20.05], [3.39, 2.75, 20.62], [1.82, 8.3, 20.62], [4.48, 8.76, 21.46], [0.73, 3.2, 21.46], [0.96, 10.25, 21.56], [4.25, 4.7, 21.56], [0.73, 6.19, 21.67], [4.48, 0.64, 21.67], [1.82, 1.09, 22.51], [3.39, 6.65, 22.51], [2.5, 9.59, 23.09], [2.69, 4.12, 23.08], [1.27, 2.74, 23.14], [3.94, 8.29, 23.17], [0.16, 4.41, 23.64], [5.03, 9.98, 23.71], [1.65, 6.03, 23.72], [3.55, 0.45, 23.71], [0.2, 7.56, 24.07], [5.1, 1.96, 24.11], [2.49, 2.25, 24.63], [2.85, 7.75, 24.78], [1.27, 9.16, 25.18], [3.87, 3.87, 25.1], [2.61, 10.82, 25.56], [2.33, 5.32, 25.65], [5.02, 5.58, 26.37], [4.91, 0.42, 26.81], [3.48, 7.01, 26.89], [1.53, 1.4, 26.34], [4.8, 8.86, 26.58], [0.12, 3.04, 26.46], [3.68, 10.14, 27.36], [1.13, 4.58, 27.24], [2.56, 3.24, 27.11], [2.33, 8.89, 27.19], [2.61, 0.63, 28.05], [2.15, 5.8, 28.14], [4.21, 2.2, 28.14], [0.21, 4.2, 28.74], [4.19, 10.01, 29.06], [0.84, 9.7, 54.43], [3.44, 10.52, 54.43], [1.81, 0.06, 53.38], [4.41, 9.05, 53.39], [2.13, 9.32, 52.1], [4.73, 10.9, 52.1], [0.48, 7.59, 50.82], [3.08, 7.08, 50.82], [2.02, 8.72, 50.3], [4.62, 0.39, 50.3], [3.54, 9.89, 49.8], [0.94, 10.33, 49.8], [1.98, 8.24, 48.49], [4.59, 6.44, 48.49], [1.99, 6.04, 47.44], [4.6, 8.64, 47.44], [3.3, 7.34, 46.16], [0.68, 7.33, 46.16], [3.29, 10.11, 46.15], [0.69, 10.11, 46.15], [4.59, 0.3, 44.87], [1.99, 8.81, 44.87], [4.6, 9.2, 43.83], [1.99, 11.01, 43.82], [3.26, 7.37, 42.51], [0.64, 7.3, 42.51], [4.59, 8.73, 42.03], [1.99, 0.4, 42.02], [0.72, 10.08, 41.54], [3.33, 10.15, 41.53], [4.59, 8.24, 40.23], [1.99, 6.44, 40.23], [4.6, 6.04, 39.18], [1.99, 8.64, 39.18], [0.69, 7.34, 37.9], [3.29, 7.33, 37.91], [0.68, 10.11, 37.89], [3.29, 10.11, 37.89], [1.99, 0.3, 36.61], [4.59, 8.81, 36.61], [2.0, 9.2, 35.57], [4.6, 11.01, 35.56], [0.45, 7.55, 34.19], [3.06, 7.11, 34.21], [1.98, 8.74, 33.74], [4.56, 0.39, 33.76], [3.51, 9.9, 33.28], [0.9, 10.41, 33.25], [1.91, 8.25, 31.95], [4.48, 6.36, 31.9], [2.21, 6.37, 30.33], [4.81, 8.5, 30.72], [3.85, 7.2, 29.33], [1.18, 7.96, 29.55], [0.84, 4.14, 54.43], [3.44, 4.97, 54.43], [1.81, 5.61, 53.38], [4.41, 3.5, 53.39], [2.13, 3.77, 52.1], [4.73, 5.35, 52.1], [0.48, 2.04, 50.82], [3.08, 1.53, 50.82], [2.02, 3.17, 50.3], [4.62, 5.94, 50.3], [3.54, 4.34, 49.8], [0.94, 4.78, 49.8], [1.98, 2.68, 48.49], [4.59, 0.88, 48.49], [1.99, 0.48, 47.44], [4.6, 3.09, 47.44], [3.3, 1.78, 46.16], [0.68, 1.78, 46.16], [3.29, 4.56, 46.15], [0.69, 4.56, 46.15], [4.59, 5.85, 44.87], [1.99, 3.26, 44.87], [4.6, 3.65, 43.83], [1.99, 5.46, 43.82], [3.26, 1.82, 42.51], [0.64, 1.75, 42.51], [4.59, 3.18, 42.03], [1.99, 5.95, 42.02], [0.72, 4.53, 41.54], [3.33, 4.6, 41.53], [4.59, 2.68, 40.23], [1.99, 0.88, 40.23], [4.6, 0.48, 39.18], [1.99, 3.09, 39.18], [0.69, 1.78, 37.9], [3.29, 1.78, 37.91], [0.68, 4.56, 37.89], [3.29, 4.56, 37.89], [1.99, 5.85, 36.61], [4.59, 3.26, 36.61], [2.0, 3.65, 35.57], [4.6, 5.46, 35.56], [0.41, 2.01, 34.28], [3.03, 1.54, 34.28], [1.96, 3.12, 33.8], [4.58, 5.95, 33.74], [3.5, 4.21, 33.27], [0.88, 4.73, 33.27], [1.75, 2.52, 32.03], [4.4, 1.04, 31.98], [2.15, 0.82, 30.42], [4.83, 3.11, 31.22], [3.15, 2.59, 29.91], [0.44, 1.72, 29.67]], "largest_force_eV_per_A": 0.034}, "notes_on_the_results": {"warnings": ["Lu₂WO₆'s bare levels, and so the dipole, are those of its partly filled plane, and may be far from a real surface's. So may the line-up, where the crystals hardly bond.", "Bi₂TeO₆'s bare levels, and so the dipole, are those of its partly filled plane, and may be far from a real surface's. So may the line-up, where the crystals hardly bond."]}, "run_times": ["structure search with the learned potential PET-MAD and D3 (216 atoms): 732 s on 16 vCPUs (AMD EPYC).", "r²SCAN+rVV10 potentials and edges of a bulk crystal in our DFT code (36 atoms): 31 s on 16 vCPUs (AMD EPYC).", "HSE06 band edges of a bulk crystal in our DFT code (36 atoms): 98 s on 60 vCPUs (AMD EPYC).", "r²SCAN+rVV10 potentials and edges of a bulk crystal in our DFT code (18 atoms): 8 s on 16 vCPUs (AMD EPYC).", "HSE06 band edges of a bulk crystal in our DFT code (18 atoms): 26 s on 16 vCPUs (Intel Xeon).", "r²SCAN+rVV10 relaxation of a slab in our DFT code, 6 runs (108 to 216 atoms): 478 to 10,431 s each on 16 vCPUs (AMD EPYC, Intel Xeon).", "r²SCAN+rVV10 single point of a slab in our DFT code, 4 runs (108 to 216 atoms): 161 to 3,651 s each on 16 vCPUs (Intel Xeon).", "r²SCAN+rVV10 relaxation of a slab in our DFT code (108 atoms): 149 s on 16 vCPUs (Intel Xeon).", "r²SCAN+rVV10 single point of a slab in our DFT code (108 atoms): 73 s on 16 vCPUs (Intel Xeon)."]}